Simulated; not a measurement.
{"material": "amorphous As₄₇Ge₁₁Se₂₅.₆Te₁₆.₄", "family": "chalcogenide glasses", "design": {"Ge": 11, "As": 47, "Sb": 0, "Si": 0, "Ga": 0, "chalcogens": {"Se": 61, "Te": 39}}, "nominal_atomic_percent": {"As": 47, "Ge": 11, "Se": 25.62, "Te": 16.38}, "method": "One small cell of this glass, which a learned potential quenched from the melt. r²SCAN-D3 in the DFT code relaxed the atoms without spin, in a cell whose volume the potential had set, and HSE06 was run on the result. A gap lies between a cell's highest filled and lowest empty levels at Γ. The gap without tail states leaves about four orbitals per hundred atoms out of each band. The formation energy is from the elements' crystals, with no correction. The quench is many orders of magnitude faster than any real melt's, and the glass has no hydrogen or pores, so a deposited film may be denser or lighter. This composition may crystallise or unmix when it is really melted. In tests r²SCAN-D3 lowered the potential's resting cells by 20 to 75 meV/atom, so the potential's structures are approximate.", "check_against_measurements": "None of these values has been checked against measurements.", "atoms_in_the_cell": {"As": 38, "Ge": 9, "Se": 21, "Te": 14}, "shows_crystalline_order": false, "formation_energy_ev_per_atom": 0.031, "r2scan_gap_ev": 0.909, "r2scan_gap_without_tail_states_ev": 1.321, "hse06_gap_ev": 1.315, "hse06_gap_without_tail_states_ev": 1.73, "relaxation": {"converged": true, "steps": 18, "energy_change_ev": -2.075, "largest_force_left_ev_per_angstrom": 0.051}, "structure_from_the_learned_potential": {"cubic_cell_side_angstrom": 13.556, "positions_angstrom": {"As": [[10.343, 1.0, 0.672], [7.23, 9.86, 13.189], [5.565, 7.748, 7.21], [2.883, 4.404, 11.785], [3.029, 5.254, 8.374], [11.84, 0.103, 11.21], [0.557, 0.498, 7.802], [0.883, 7.23, 9.928], [12.474, 4.651, 3.875], [4.175, 10.431, 2.62], [7.779, 2.115, 5.079], [2.084, 1.77, 4.554], [3.558, 6.358, 1.286], [4.501, 6.282, 11.594], [6.441, 8.831, 5.163], [2.105, 11.815, 2.31], [3.556, 3.92, 0.541], [5.557, 12.109, 1.463], [12.869, 2.334, 10.787], [5.347, 4.267, 8.402], [12.629, 0.285, 0.002], [8.218, 9.72, 6.701], [0.135, 2.506, 13.107], [0.335, 4.574, 5.965], [10.771, 3.496, 11.467], [11.688, 3.819, 0.189], [9.751, 6.464, 6.797], [11.613, 7.956, 7.484], [4.428, 0.773, 1.814], [3.36, 7.333, 9.666], [6.452, 5.367, 10.359], [9.321, 12.269, 0.987], [1.554, 13.353, 10.038], [8.741, 8.493, 9.771], [10.365, 6.681, 9.174], [9.725, 1.252, 11.839], [9.093, 12.389, 8.853], [2.111, 6.27, 3.286]], "Ge": [[10.289, 4.026, 6.912], [13.344, 6.951, 6.081], [4.298, 11.942, 12.91], [6.008, 3.708, 0.246], [1.146, 6.2, 12.155], [0.977, 13.131, 4.246], [9.217, 11.499, 5.337], [11.989, 11.179, 2.75], [3.476, 6.66, 6.42]], "Se": [[10.57, 12.62, 6.929], [11.282, 10.96, 0.474], [8.277, 11.934, 12.405], [12.507, 3.896, 7.782], [4.844, 0.53, 12.021], [6.609, 1.789, 1.517], [1.75, 8.305, 6.213], [10.382, 9.936, 3.977], [1.973, 11.8, 13.355], [2.238, 7.854, 13.503], [12.253, 13.411, 3.547], [10.125, 2.612, 4.999], [9.056, 3.011, 8.699], [6.74, 3.309, 11.557], [7.045, 11.311, 8.022], [3.803, 5.198, 4.586], [12.355, 7.08, 3.892], [6.649, 5.63, 6.858], [2.463, 1.711, 6.964], [0.889, 4.362, 2.488], [4.305, 0.896, 4.22]], "Te": [[5.207, 9.99, 11.474], [5.89, 7.551, 1.818], [4.715, 10.789, 5.157], [7.732, 13.178, 4.057], [10.521, 10.412, 9.931], [2.591, 10.972, 9.467], [7.304, 1.529, 7.604], [0.595, 9.791, 2.922], [7.578, 5.438, 1.387], [0.945, 11.815, 6.497], [12.292, 6.294, 13.16], [0.433, 9.703, 10.639], [8.713, 7.845, 12.292], [3.799, 1.112, 9.725]]}}, "structure_relaxed_by_dft": {"cubic_cell_side_angstrom": 13.556, "positions_angstrom": {"As": [[10.142, 1.024, 0.413], [7.19, 9.901, 13.091], [5.772, 7.455, 7.326], [2.964, 4.338, 12.06], [2.949, 5.201, 8.336], [11.91, 0.618, 10.892], [0.456, 0.34, 7.588], [0.855, 6.968, 10.138], [12.647, 4.655, 3.73], [4.295, 9.94, 2.506], [7.682, 2.219, 5.053], [2.228, 1.729, 4.505], [3.682, 6.605, 1.309], [4.484, 6.261, 11.592], [6.734, 8.699, 5.381], [2.092, 11.7, 2.486], [3.834, 4.158, 0.778], [5.577, 11.868, 1.483], [12.855, 2.963, 11.008], [5.14, 4.045, 8.403], [12.452, 0.376, 13.343], [8.37, 9.886, 6.829], [13.431, 2.675, 13.405], [0.399, 4.529, 5.902], [10.522, 3.761, 11.606], [11.326, 3.951, 0.387], [9.66, 6.598, 7.096], [11.572, 8.125, 7.281], [4.424, 0.526, 1.942], [3.271, 7.259, 9.685], [6.292, 5.193, 10.281], [9.267, 12.23, 0.676], [1.292, 13.415, 9.937], [9.2, 8.756, 9.815], [10.801, 6.902, 9.264], [9.63, 1.418, 11.579], [9.382, 12.596, 8.884], [2.251, 6.422, 3.315]], "Ge": [[10.305, 4.218, 6.916], [13.352, 6.894, 6.118], [4.154, 11.85, 13.013], [6.243, 3.703, 0.218], [1.169, 6.057, 12.406], [0.852, 13.2, 4.081], [9.214, 11.655, 5.348], [11.867, 11.194, 2.613], [3.57, 6.663, 6.486]], "Se": [[10.648, 12.82, 6.815], [11.309, 10.936, 0.31], [8.115, 11.953, 12.173], [12.513, 3.643, 7.586], [4.5, 0.439, 11.987], [6.555, 1.607, 1.427], [1.809, 8.254, 6.293], [10.166, 10.083, 3.827], [1.801, 11.966, 0.1], [2.244, 7.985, 13.42], [12.139, 13.487, 3.314], [9.946, 3.027, 4.892], [9.009, 3.274, 8.723], [6.384, 3.072, 11.459], [7.329, 11.456, 8.301], [3.986, 5.338, 4.548], [12.312, 7.017, 3.917], [6.447, 5.206, 6.73], [2.406, 1.654, 6.923], [1.116, 4.523, 2.381], [4.333, 0.527, 4.361]], "Te": [[5.061, 9.905, 11.545], [5.918, 7.79, 1.898], [4.874, 10.465, 5.038], [7.911, 13.396, 3.902], [10.949, 10.69, 9.929], [1.994, 10.857, 9.902], [7.609, 1.46, 7.585], [0.436, 9.776, 2.959], [8.151, 5.082, 1.042], [0.988, 11.719, 6.245], [12.311, 6.354, 13.381], [0.262, 9.235, 11.388], [8.627, 7.85, 12.206], [3.878, 0.261, 9.53]]}}, "run_times": ["a learned potential's quench at 0.5 K/ps in LAMMPS, 4 melts to a run, 4 runs (399 to 401 atoms): 7,235 to 7,463 s each on 4 vCPUs (AMD EPYC).", "a learned potential's quench of 6 small cells in LAMMPS (81 atoms): 299 s on 4 vCPUs (AMD EPYC).", "r²SCAN-D3 relaxation, 6 runs (80 to 82 atoms): 138 to 464 s each on 16 vCPUs (AMD EPYC, Intel Xeon).", "r²SCAN-D3 single point, 6 runs (80 to 82 atoms): 11 to 21 s each on 16 vCPUs (AMD EPYC, Intel Xeon).", "HSE06 single point, 6 runs (80 to 82 atoms): 37 to 116 s each on 16 vCPUs (AMD EPYC, Intel Xeon)."]}